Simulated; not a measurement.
{"film": "amorphous Ga₂O₃", "defect": "one added Cl", "series": "Added Cl atoms in amorphous Ga₂O₃, from site to site", "method": "Plane-wave PAW DFT in our DFT code, at the one k-point (¼, ¼, ¼) and at the film's own fixed lattice. r²SCAN found the structures, with the middle of a smooth cutoff at 330 eV in the searches and then at 540 eV. HSE06, DD-PBE0 and HISS are single points at those structures, at 510 eV. DD-PBE0 has 1/ε∞ = 0.307 of exact exchange, by the film's calculated ε∞, and HISS is a double range-separated hybrid. An even number of electrons was relaxed without spin, and then tested for a lower magnetic state in r²SCAN, but not in the hybrids. \"HSE06, relaxed\" is no single point, but has each structure converged again in HSE06. At each charge DFT relaxed starting structures about the site. Where a first round of those gave a form of the wanted sort, with an even number of electrons, a learned potential proposed more. The lowest form of that sort was taken, which needn't be the lowest in the cell. Where hops were searched, it then settled, step by step, into any lower minimum that it reaches with its charge kept, either over less than 0.2 eV or, if that minimum is no hop away, by a way no higher than its lowest hop. The film wasn't annealed about it. Only the ion Cl⁻ was searched, between the film's atoms or in the place of an O that it pushes out. The first starts lay within about 3.5 Å of the chosen O, and were followed wherever they relaxed to. A hop moves the defect by over 1.5 Å, or changes which anions are bonded to each other. It keeps its charge all the way, and in r²SCAN has a barrier back of at least 0.15 eV. Ways on which the charge leaves for a band weren't aimed at, and don't count. A move of under 2.5 Å counts only if the ion both loses a metal and gains one. Changing places with an O was hardly searched. A hop may only cross the void that it's in, and leaving that can take several times as much, so the lowest doesn't show how mobile it is. A hop's barrier is r²SCAN's highest saddle over the start, with no zero-point energy or correction for images. Where it has several, those within 0.1 eV of that one were tested too, and some lower ones, as where its prefactor is large. Its rate adds the waiting time over any of them that lengthens the wait by a quarter or more in some method. An untested one may still be the slowest. A rate is along that one way, and counts no time in any minimum but the start. A hop's end may fall further. A single hop may be undone, so these aren't the activation energies of diffusion. Climbing-image nudged elastic bands (NEBs) ran towards the likeliest neighbouring minima. A saddle was sought at each hump, and any that converged was relaxed down both sides, until saddles, or NEBs with no hump, joined the two ends, or a few rounds had run. The lowest hops found are given, with each sort of end in turn. Rates are from harmonic transition-state theory with quantum modes and no thermal expansion, times Skodje and Truhlar's tunnelling factor for a parabolic barrier. A prefactor is one saddle's rate divided by exp(−barrier/kT), so it includes the zero-point energy, which the barrier leaves out. Every method's rate has r²SCAN's prefactor, in which any other mode within 15 cm⁻¹ of zero counts as 15. The modes are the whole cell's, at the lower cutoff. Structures and charges are r²SCAN's. A way that was still unjoined after a few rounds of NEBs was dropped, unless those put it under every joined hop, in which case more were run. In, Ga and Zn count as bonded to O, F or N within 2.65, 2.35 and 2.5 Å, and to Cl within 0.35 more. Two anions are bonded within 2.1 Å, or 2.3 with Cl. A metal's count of O leaves out an added O₂. Its bond to O is broken or made if it passes that length by 0.15 Å on both sides.", "film's_making": "The film is modelled by 8 cubic, periodic and stoichiometric cells of 180 atoms, with no surface and no hydrogen of their own. A learned potential cooled each from a melt, at 10 K/ps from 1,900 to 700 K, at no pressure. r²SCAN relaxed the cells to zero pressure, though a cube keeps a shear stress of about 1 GPa, and aged them: it put a vacancy (neutral, and +2) or a proton at each O, or a hydride beside each metal atom, relaxed, undid that and relaxed again, and kept any form that was over 0.04 eV lower with no O–O or metal–metal bond. A wider search can still find lower ones. A sputtered or ALD film isn't made so, and its structure may differ.", "known_errors": "At 14 sites of seven such defects in two compositions, r²SCAN's search was repeated with about twice the starts and paths. Two, of F and Cl in an O's place, found lower starts and hadn't ended. Of the others' 14 lowest barriers, eight stayed within 0.05 eV, and six fell, by 3 to 23%, so a lower hop is often missed. Converged again in cells four times as large, in r²SCAN at the lower cutoff, 13 barriers moved by 0.06 eV (root mean square; 4% of their mean), and one of them by about 20%. Another, which moves 26 atoms, didn't converge there. At the same structures, 94 r²SCAN barriers, none of them O₂'s, differed in VASP by 0.05 eV (root mean square; 4% of their mean), and the oxide ion's by 9%. Against the RPA at the same structures, 131 barriers of F, Cl, N₂ and the oxide ion differed by 8% in r²SCAN, 4% in HSE06, 5% in DD-PBE0 and 14% in HISS (root mean squares, over their mean of 1.3 eV). These defects' prefactors weren't tested, and nor was the harmonic approximation.", "lab_check": "We know of no measured barrier or rate that is surely this defect's, so these values are unchecked.", "cell": {"atoms": "Ga72 O108", "side_Å": 12.74, "film's_density_g/cm³": 5.26}, "site": "cell 3, site 104, an O that was chosen at random, apart from its cell's others", "charges": [{"charge": "−1", "start": {"it_is": "a chloride ion", "its_anions": [{"atom": "Cl", "its_metals_(and_how_many_O_each_has)": "Ga at 2.63 Å (4 O)", "Bader_charge_e": -0.72}]}, "search": "42 relaxations at neighbouring places, 43 NEBs and 37 saddles, some of which may be the same", "hops": [{"hop": "Cl moves to another place", "its_move_Å": 2.64, "its_metals": {"kept": "none", "lost": "Ga", "gained": "Ga3"}, "saddles_on_the_way": 3, "film's_change": {"furthest_move": "Cl by 2.64 Å", "move_over_0.5_Å": "1 Cl, 11 O and 6 Ga", "bonds_broken": "9 Ga–O", "bonds_made": "8 Ga–O"}, "saddle": {"its_unstable_mode_moves_most": "O", "its_anions": [{"atom": "Cl", "its_metals_(and_how_many_O_each_has)": "Ga at 2.24 Å (3 O), Ga at 2.50 Å (4 O)", "Bader_charge_e": -0.6}], "moving_O's_metals": "Ga at 1.82 Å (4 O), Ga at 1.83 Å (4 O)", "atoms_within_3.5_Å_of_the_moving_O_xyz": "O 0.00 0.00 0.00; Ga -1.43 -0.26 -1.10; Ga 0.39 -1.24 1.29; Ga 1.67 1.62 -0.79; O 0.11 1.91 -1.68; Ga -1.11 1.40 1.82; Cl -2.39 -0.33 1.22; O 1.90 -1.92 0.53; O 0.54 -0.05 2.74; O 2.62 0.87 0.56; O -0.49 -0.69 -2.74; O 0.50 2.32 1.68; O -2.57 1.18 -1.68; Ga 2.03 1.11 2.34; O 2.22 0.68 -2.35; Ga 0.53 0.78 -3.20; O -0.20 -2.79 2.04", "imaginary_wavenumber_cm⁻¹": 54}, "end": {"it_is": "a chloride ion", "its_anions": [{"atom": "Cl", "its_metals_(and_how_many_O_each_has)": "Ga at 2.25 Å (3 O), Ga at 2.44 Å (4 O), Ga at 2.55 Å (4 O)", "Bader_charge_e": -0.6}]}, "end_over_the_start_eV": {"r²SCAN": 1.48, "HSE06": 1.4, "DD-PBE0": 1.37, "HISS": 1.39, "HSE06, relaxed": 1.38}, "barrier_eV": {"r²SCAN": 1.67, "HSE06": 1.48, "DD-PBE0": 1.38, "HISS": 1.28, "HSE06, relaxed": 1.48}, "barrier's_range_across_methods": {"eV": 0.39, "percent_of_their_mean": 27}, "zero-point_change_eV": 0.13, "rates": {"100 °C": {"prefactor_THz": 0.1, "log10_of_the_rate_per_second": {"r²SCAN": -11.5, "HSE06": -8.9, "DD-PBE0": -7.7, "HISS": -6.3, "HSE06, relaxed": -8.9}, "range_in_decades": 5.2}, "250 °C": {"prefactor_THz": 0.2, "log10_of_the_rate_per_second": {"r²SCAN": -4.8, "HSE06": -2.9, "DD-PBE0": -2.0, "HISS": -1.0, "HSE06, relaxed": -2.9}, "range_in_decades": 3.7}, "400 °C": {"prefactor_THz": 0.27, "log10_of_the_rate_per_second": {"r²SCAN": -1.1, "HSE06": 0.4, "DD-PBE0": 1.1, "HISS": 1.8, "HSE06, relaxed": 0.4}, "range_in_decades": 2.9}}, "notes": ["In DD-PBE0 and HISS there is little or no barrier back, so the end wouldn't last.", "Much of the cell rearranges on the way, so its barrier and prefactor may depend strongly on the cell's size."]}, {"hop": "Cl moves to another place", "its_move_Å": 3.58, "its_metals": {"kept": "none", "lost": "Ga", "gained": "Ga3"}, "saddles_on_the_way": 4, "film's_change": {"furthest_move": "Cl by 3.58 Å", "move_over_0.5_Å": "1 Cl, 6 O and 3 Ga", "bonds_broken": "6 Ga–O", "bonds_made": "4 Ga–O"}, "saddle": {"its_unstable_mode_moves_most": "Cl", "its_anions": [{"atom": "Cl", "its_metals_(and_how_many_O_each_has)": "Ga at 2.34 Å (4 O), Ga at 2.34 Å (4 O), Ga at 2.56 Å (4 O), Ga at 2.61 Å (4 O)", "Bader_charge_e": -0.65}], "atoms_within_3.5_Å_of_the_moving_Cl_xyz": "Cl 0.00 0.00 0.00; Ga -1.99 0.86 -0.89; Ga 1.81 1.42 0.45; O -2.07 -0.97 -1.14; Ga -0.89 -2.35 -0.50; Ga 1.09 -1.39 1.91; O 1.71 0.41 2.01; O 1.27 2.15 -1.16; O 1.84 -2.05 -0.98; O 0.07 -2.77 1.02; O -0.97 1.32 2.73; O -2.20 2.31 0.30; O -1.29 1.82 -2.33", "imaginary_wavenumber_cm⁻¹": 56}, "end": {"it_is": "a chloride ion", "its_anions": [{"atom": "Cl", "its_metals_(and_how_many_O_each_has)": "Ga at 2.52 Å (4 O), Ga at 2.59 Å (4 O), Ga at 2.62 Å (4 O)", "Bader_charge_e": -0.7}]}, "end_over_the_start_eV": {"r²SCAN": 1.47, "HSE06": 1.44, "DD-PBE0": 1.48, "HISS": 1.56, "HSE06, relaxed": 1.42}, "barrier_eV": {"r²SCAN": 1.72, "HSE06": 1.7, "DD-PBE0": 1.73, "HISS": 1.83, "HSE06, relaxed": 1.69}, "barrier's_range_across_methods": {"eV": 0.14, "percent_of_their_mean": 8}, "zero-point_change_eV": 0.01, "rates": {"100 °C": {"prefactor_THz": 4.0, "log10_of_the_rate_per_second": {"r²SCAN": -10.7, "HSE06": -10.3, "DD-PBE0": -10.7, "HISS": -12.1, "HSE06, relaxed": -10.2}, "range_in_decades": 1.9}, "250 °C": {"prefactor_THz": 4.2, "log10_of_the_rate_per_second": {"r²SCAN": -4.0, "HSE06": -3.7, "DD-PBE0": -4.0, "HISS": -5.0, "HSE06, relaxed": -3.7}, "range_in_decades": 1.4}, "400 °C": {"prefactor_THz": 4.3, "log10_of_the_rate_per_second": {"r²SCAN": -0.3, "HSE06": -0.1, "DD-PBE0": -0.3, "HISS": -1.1, "HSE06, relaxed": 0.0}, "range_in_decades": 1.1}}}], "barriers_of_the_other_hops_that_were_found,_in_r²SCAN_at_the_lower_cutoff_eV": [1.84, 2.01, 3.19], "notes": ["While its hops were searched, it settled 0.17 eV under the first search's lowest form, in r²SCAN, and they start from there."]}], "note_on_the_runs": "A run of rough relaxations has up to four, with the time of all and the steps of the longest.", "run_times": ["rough r²SCAN relaxations of a search, in our DFT code, 12 runs (181 atoms): 151 to 1,428 s each on 4 vCPUs (AMD EPYC, Intel Xeon).", "rough r²SCAN bands, with their saddles and descents, in our DFT code, 43 runs (181 atoms): 170 to 6,649 s each on 4 vCPUs (AMD EPYC, Intel Xeon).", "r²SCAN saddle search and single point, in our DFT code, 2 runs (181 atoms): 426 to 821 s each on 8 vCPUs (Intel Xeon).", "single points in HSE06, DD-PBE0, HISS, with the search for lower states, in our DFT code, 4 runs (181 atoms): 41 to 89 s each on one H100.", "HSE06 saddle search and single point, in our DFT code, 2 runs (181 atoms): 27 to 31 s each on one H100.", "r²SCAN relaxation and single point, in our DFT code, 2 runs (181 atoms): 360 to 597 s each on 8 vCPUs (Intel Xeon).", "HSE06 relaxation and single point, in our DFT code, 2 runs (181 atoms): 23 to 26 s each on one H100.", "the whole cell's rough r²SCAN force constants, by finite differences, in our DFT code, 3 runs (181 atoms): 179 to 212 s each on one H100."]}